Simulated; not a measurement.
{"material": "R-3m B₁₃C₂(01-12) on P6₃mc GaN(11-20)", "family": "metals on semiconductors and insulators", "design": {"substrate": "GaN", "film": "B13C2", "fit": 1}, "method": "One abrupt interface between two stoichiometric slabs in vacuum, at 0 K, with the film strained to the substrate. Indices are on the axes of each space group's standard setting. Each crystal was relaxed beforehand in r²SCAN+rVV10 in VASP. The learned potential PET-MAD ranked its faces and endings, and with D3 chose the arrangement, and but for magnetic metals and some other magnets set the film's thinning and inner displacements and each slab's far face, which DFT holds as they are. r²SCAN+rVV10 in our DFT code (PAW, 480 eV, dipole correction) relaxed up to 6 Å on each side of the interface, and the same atoms of each slab alone, for up to three pairs of endings. The values are those of the pair with the highest work of separation less the cost of its two cuts, which is the potential's less what the bare slabs gain in DFT. Band edges are those of the unstrained bulk crystals in HSE06, plus any spin–orbit shift from r²SCAN in VASP, lined up by the atoms' potentials in each slab's middle, and followed to the interface along any field there.", "check_against_measurements": {"summary": "The barriers were compared with published measurements on 249 pairs, whatever face was measured and with a pair's two barriers related by its measured gap, and were 0.45 eV off for electrons and 0.53 for holes (root mean square), with the largest misses on wide gaps. Their differences between two substrates under one metal beat predicting none, though for electrons only narrowly without the gaps of over 5 eV, but those between two metals on one substrate didn't: they were 0.44 eV off against 0.38, though 70% of those measured at 0.2 eV or more had the right sign. The works were compared with those of 62 pairs, mostly from liquid drops on ceramics or glass and then raised by 28% (the median by which the solid metals' calculated surface energies exceed their liquids' measured surface tensions), and were 0.76 J/m² too high on average, most of all on nitrides, SiC and diamond, and their differences were worse than predicting none (1.04 against 0.54 J/m²). The dipole is unchecked. Where two metals' barriers were calculated to differ by 0.65 eV or more, the measured difference was typically a third of that, so a ranking of metals is the calculation's, and may not hold in real contacts. The 25 electron barriers that were calculated at 0.6 eV or less, with 1.5 eV or more for holes, were 0.5 eV too low on average. About a fifth of the library was added after this comparison: most of its magnets, ordered alloys and semimetals, every crystal of over 24 atoms, and those with Pr, Nd or a noble gas. Eleven electron barriers with those metals, seven of them Cr's, were then 0.77 eV off, or 0.43 without Cr on BN, which was 2.2 eV too low. Three more were stopped unfinished.", "properties": {"electron barrier": {"bar": "missed, with an error in a change of substrate of 0.63 eV, against a bar of 0.40 and 1.31 for predicting no change", "least_change_taken_as_resolved": "0.65 eV"}, "hole barrier": {"bar": "missed, with an error in a change of substrate of 0.80 eV, against a bar of 0.40 and 1.71 for predicting no change", "least_change_taken_as_resolved": "0.8 eV"}}, "failed": {"a barrier's change between two metals on one substrate": "an error of 0.44 eV, against a bar of 0.40 and 0.38 for predicting no change", "work of separation": "an error in a change of 1.04 J/m², against a bar of 0.45 and 0.54 for predicting no change"}}, "known_limit": "Against measurements of liquid metals on crystals with a gap, this method's works of separation did worse than predicting no change. They are those of ideal, clean faces, and can be many times the measured ones, above all on diamond, SiC and nitrides.", "warnings": ["Nothing tests how far the two crystals would react in time, or whether this interface could be grown. Other faces, endings or oxygen contents can give very different values."], "substrate": {"formula": "GaN", "space_group": "P6_3mc", "lattice_lengths_A": [3.182, 3.182, 5.183], "face": "(11-20)", "cells_in_the_ending": 1, "outer_planes_before_relaxing": "Ga₂N₂, Ga₂N₂ at 1.6 Å", "on_the_relaxed_bare_face": "each element's outermost atom lies at a depth of 0.0 Å for N and 0.2 Å for Ga", "hse06_gap_eV": 3.2, "r2scan_rvv10_gap_without_spin_orbit_coupling_eV": 2.32, "spin_orbit_coupling_included": true, "bare_ionisation_energy_eV": 6.63, "bare_electron_affinity_eV": 3.43}, "film": {"formula": "B13C2", "space_group": "R-3m", "lattice_lengths_A": [5.644, 5.644, 12.078], "face": "(01-12)", "cells_in_the_ending": 1, "outer_planes_before_relaxing": "B₃, C at 0.6 Å, B₂ at 1.0 Å, B₃ at 1.5 Å", "on_the_relaxed_bare_face": "each element's outermost atom lies at a depth of 0.0 Å for B and 0.6 Å for C", "note": "The lattice lengths are the unstrained crystal's, and the bare levels the strained film's.", "bare_work_function_eV": 4.98}, "fit": "1 cell of B₁₃C₂(01-12) on 1 of GaN(11-20), with [01-1-1] along [0001], in 28.6 Å² and 93 atoms; the film is strained by +0.1% and −2.3% in the plane and +0.9% along its normal", "values": {"electron_barrier_eV": 1.16, "hole_barrier_eV": 2.04, "work_of_separation_J_per_m2": 3.96, "shortest_distance_across_A": 1.52, "interface_dipole_eV": 0.39}, "standard_errors": {}, "definitions": {"electron_barrier_eV": "The substrate's conduction edge less the Fermi level.", "hole_barrier_eV": "The Fermi level less the substrate's valence edge.", "work_of_separation_J_per_m2": "The energy to part the interface into two relaxed slabs, with the film still strained.", "shortest_distance_across_A": "The shortest distance between an atom of the substrate and one of the film.", "interface_dipole_eV": "How far joining raises the film's levels against the substrate's, from where a common vacuum level puts them."}, "search": ["the learned potential PET-MAD, with D3's dispersion, relaxed 48 placings of 3 pairs of endings, and has a work of separation of 4.26 J/m² for this one", "GaN ends, before relaxing and in one cell of its face, in Ga₂N₂, Ga₂N₂ at 1.6 Å", "B₁₃C₂ ends, before relaxing and in one cell of its face, in B₃, C at 0.6 Å, B₂ at 1.0 Å, B₃ at 1.5 Å"], "other_endings": ["in the same DFT with B₁₃C₂ ending in B₃, B₃ at 1.2 Å, C at 1.6 Å, B₂ at 2.1 Å, which ranks 0.65 J/m² behind: electron barrier 0.85 eV, hole barrier 2.35 eV, dipole +0.82 eV and work of separation 3.60 J/m², with a bare work function of 5.09 eV for B₁₃C₂ and B–N nearest across (its joined cell's furthest atom, of Ga, moved 0.67 Å)"], "bonding": "shortest distance across 1.52 Å (B–N, the film's atom first); contacts within 1.17 times their covalent radii and 0.7 Å of both atoms' shortest: B–N 7.0 per nm² at 1.52–1.57 Å, C–Ga 3.5 per nm² at 1.97 Å, B–Ga 7.0 per nm² at 2.09–2.25 Å", "structure": {"cell_A": [[5.183, 0.0, 0.0], [0.0, 5.512, 0.0], [0.0, 0.0, 43.2]], "symbols": "Ga Ga N N Ga Ga N N Ga Ga N N Ga Ga N N Ga Ga N N Ga Ga N N Ga Ga N N Ga Ga N N Ga Ga N N Ga Ga N N Ga Ga N N Ga Ga N N B B B C B B B B B B B C B B B B B B C B B B B B B B C B B B B B B C B B B B B B B C B B B", "substrate_atoms": 48, "positions_from_the_learned_potential_A": [[5.06, 0.73, 7.23], [2.46, 4.78, 7.22], [3.25, 0.93, 7.0], [0.66, 4.57, 7.0], [5.18, 3.65, 8.55], [2.59, 1.86, 8.55], [3.23, 3.68, 8.59], [0.64, 1.84, 8.59], [5.18, 0.91, 10.2], [2.59, 4.6, 10.2], [3.22, 0.93, 10.18], [0.63, 4.58, 10.17], [5.18, 3.67, 11.77], [2.59, 1.84, 11.77], [3.23, 3.67, 11.77], [0.64, 1.84, 11.77], [5.18, 0.92, 13.36], [2.59, 4.59, 13.36], [3.23, 0.92, 13.36], [0.64, 4.59, 13.36], [5.18, 3.67, 14.95], [2.59, 1.84, 14.95], [3.23, 3.67, 14.95], [0.64, 1.84, 14.95], [5.18, 0.92, 16.54], [2.59, 4.59, 16.54], [3.23, 0.92, 16.54], [0.64, 4.59, 16.54], [5.18, 3.67, 18.13], [2.59, 1.84, 18.13], [3.23, 3.67, 18.13], [0.64, 1.84, 18.13], [0.0, 0.93, 19.74], [2.59, 4.59, 19.71], [3.23, 0.91, 19.72], [0.64, 4.61, 19.7], [5.17, 3.7, 21.27], [2.6, 1.82, 21.3], [3.23, 3.65, 21.29], [0.64, 1.87, 21.34], [0.03, 1.0, 22.99], [2.56, 4.53, 22.88], [3.27, 0.83, 22.84], [0.63, 4.68, 22.8], [5.09, 3.89, 24.38], [2.67, 1.63, 24.44], [3.19, 3.55, 24.43], [0.72, 2.02, 24.54], [0.04, 3.59, 36.2], [1.43, 4.4, 35.95], [1.43, 2.77, 35.95], [4.41, 0.83, 35.56], [5.13, 5.03, 35.32], [5.13, 2.14, 35.33], [2.51, 3.58, 34.87], [3.14, 0.83, 34.95], [4.18, 3.59, 34.82], [1.49, 2.14, 34.34], [1.49, 5.03, 34.33], [2.18, 0.83, 33.87], [5.14, 2.7, 33.58], [5.15, 4.47, 33.58], [1.53, 3.58, 33.36], [2.97, 0.83, 32.5], [4.52, 1.73, 32.3], [4.52, 5.44, 32.3], [2.27, 3.58, 31.96], [3.01, 2.25, 31.49], [3.0, 4.92, 31.49], [0.3, 0.83, 31.08], [1.18, 3.58, 31.02], [2.05, 0.83, 30.96], [4.53, 4.92, 30.56], [4.53, 2.25, 30.56], [0.08, 3.58, 30.1], [3.02, 5.45, 29.76], [3.03, 1.73, 29.77], [4.55, 0.83, 29.51], [0.84, 3.56, 28.71], [2.39, 4.49, 28.49], [2.39, 2.71, 28.51], [0.11, 0.8, 28.09], [0.88, 4.99, 27.68], [0.89, 2.12, 27.69], [3.38, 3.61, 27.29], [4.32, 0.82, 27.01], [5.1, 3.54, 27.19], [2.45, 2.18, 26.85], [2.4, 5.05, 26.76], [3.11, 0.87, 26.24], [0.96, 2.62, 25.96], [0.91, 4.42, 26.04], [2.49, 3.67, 25.77]], "relaxed_positions_A": [[5.06, 0.73, 7.23], [2.46, 4.78, 7.22], [3.25, 0.93, 7.0], [0.66, 4.57, 7.0], [5.18, 3.65, 8.55], [2.59, 1.86, 8.55], [3.23, 3.68, 8.59], [0.64, 1.84, 8.59], [5.18, 0.91, 10.2], [2.59, 4.6, 10.2], [3.22, 0.93, 10.18], [0.63, 4.58, 10.17], [5.18, 3.67, 11.77], [2.59, 1.84, 11.77], [3.23, 3.67, 11.77], [0.64, 1.84, 11.77], [5.18, 0.92, 13.36], [2.59, 4.59, 13.36], [3.23, 0.92, 13.36], [0.64, 4.59, 13.36], [5.18, 3.67, 14.95], [2.59, 1.84, 14.95], [3.23, 3.67, 14.95], [0.64, 1.84, 14.95], [5.18, 0.92, 16.54], [2.59, 4.59, 16.54], [3.23, 0.92, 16.54], [0.64, 4.59, 16.54], [5.18, 3.67, 18.13], [2.59, 1.84, 18.13], [3.23, 3.67, 18.13], [0.64, 1.84, 18.13], [0.0, 0.93, 19.74], [2.59, 4.59, 19.72], [3.23, 0.91, 19.71], [0.64, 4.61, 19.71], [5.18, 3.69, 21.28], [2.6, 1.82, 21.29], [3.23, 3.64, 21.29], [0.65, 1.86, 21.35], [0.03, 0.99, 23.0], [2.57, 4.53, 22.88], [3.28, 0.83, 22.81], [0.64, 4.67, 22.83], [5.08, 3.82, 24.38], [2.67, 1.62, 24.42], [3.19, 3.55, 24.43], [0.72, 1.98, 24.56], [-0.0, 3.67, 36.24], [1.38, 4.48, 35.98], [1.38, 2.85, 35.99], [4.36, 0.91, 35.59], [5.08, 5.11, 35.36], [5.08, 2.22, 35.36], [2.46, 3.66, 34.9], [3.09, 0.91, 34.98], [4.13, 3.66, 34.85], [1.44, 2.22, 34.37], [1.44, 5.1, 34.37], [2.13, 0.91, 33.91], [5.1, 2.78, 33.62], [5.1, 4.55, 33.61], [1.48, 3.66, 33.39], [2.93, 0.91, 32.53], [4.47, 1.81, 32.33], [4.47, 5.52, 32.33], [2.22, 3.66, 31.99], [2.96, 2.33, 31.52], [2.96, 5.0, 31.52], [0.25, 0.91, 31.12], [1.13, 3.66, 31.06], [2.0, 0.91, 30.99], [4.48, 4.99, 30.59], [4.48, 2.33, 30.59], [0.03, 3.66, 30.12], [2.98, 5.51, 29.79], [2.97, 1.77, 29.8], [4.52, 0.9, 29.56], [0.83, 3.64, 28.75], [2.36, 4.57, 28.51], [2.37, 2.78, 28.5], [0.05, 0.86, 28.11], [0.85, 5.06, 27.69], [0.86, 2.17, 27.71], [3.36, 3.66, 27.32], [4.22, 0.9, 27.07], [5.08, 3.6, 27.2], [2.43, 2.22, 26.86], [2.39, 5.09, 26.78], [3.08, 0.91, 26.2], [0.96, 2.63, 25.97], [0.94, 4.43, 26.09], [2.5, 3.68, 25.78]], "largest_force_eV_per_A": 0.049}, "run_times": ["structure search with the learned potential PET-MAD and D3 (93 atoms): 242 s on 16 vCPUs (Intel Xeon).", "r²SCAN+rVV10 potentials and edges of a bulk crystal in our DFT code (4 atoms): 6 s on 16 vCPUs (Intel Xeon).", "HSE06 band edges of a bulk crystal in our DFT code (4 atoms): 9 s on 16 vCPUs (Intel Xeon).", "r²SCAN+rVV10 relaxation of a slab in our DFT code, 5 runs (45 to 93 atoms): 66 to 239 s each on 16 vCPUs (AMD EPYC, Intel Xeon).", "r²SCAN+rVV10 single point of a slab in our DFT code, 5 runs (45 to 93 atoms): 19 to 211 s each on 16 vCPUs (AMD EPYC, Intel Xeon)."]}